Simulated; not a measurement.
{"series": "Ordered monolayers: R = octyl; bare monoclinic ZrO₂(-111); 2.25 molecules per nm²", "what_changes": "the head", "about": "These values are gathered from the members' own records, and the series may have further members that aren't given here. A pair of members is compared in the methods that have both. The methods disagree on it if two put it in opposite orders, each by more than any stated margin, and it's otherwise too close to tell if one is within that margin. Signs are counted likewise. A percentage is null where the mean size is within the margin. Agreement between methods doesn't show that they're right.", "quantities": [{"quantity": "the energy of the equation, per molecule, in eV", "methods_and_checks": ["Plane-wave PAW DFT in VASP 6.6.1, at 0 K with no vibrations. rev-vdW-DF2 relaxed the structures, and r²SCAN+rVV10, optB88-vdW and BEEF-vdW are single points on those. These calculations missed our marks against measured monolayers, as their changes of work function are off by 69 to 87%, mostly too negative, and their energies are unchecked. A second, harder search of 55 random layers found a packing over 0.1 eV lower for 3 of them, by up to 0.3 eV (16%). It moved their changes of work function, which depend strongly on the packing, by about 0.14 eV (12%) on average, and by up to 1.6 eV."], "members": [{"member": "R–COOH → RCOO* + H*", "rev-vdW-DF2": -2.96, "r²SCAN+rVV10": -3.29, "optB88-vdW": -3.36, "BEEF-vdW": -2.27}, {"member": "R–NH₂ → RNH₂*", "rev-vdW-DF2": -1.91, "r²SCAN+rVV10": -2.04, "optB88-vdW": -2.26, "BEEF-vdW": -1.42}, {"member": "R–OH → RO* + H*", "rev-vdW-DF2": -1.99, "r²SCAN+rVV10": -2.21, "optB88-vdW": -2.33, "BEEF-vdW": -1.35}, {"member": "R–PO(OH)₂ → RPO₃H* + H*", "note": "Protons moved as it relaxed. In each cell the molecules have given 2 to the face, where by the equation they give 1. The values are of the relaxed structure.", "rev-vdW-DF2": -3.83, "r²SCAN+rVV10": -4.24, "optB88-vdW": -4.17, "BEEF-vdW": -3.22}, {"member": "R–SH → RS* + H*", "rev-vdW-DF2": -2.06, "r²SCAN+rVV10": -2.29, "optB88-vdW": -2.36, "BEEF-vdW": -1.45}, {"member": "R–SO₃H → RSO₃* + H*", "rev-vdW-DF2": -3.52, "r²SCAN+rVV10": -3.84, "optB88-vdW": -3.92, "BEEF-vdW": -3.01}], "agreement": {"margin": 0.1, "all methods": {"on_each_member's_sign": {"agree": 6, "disagree": 0}, "on_each_pair's_order": {"agree": 12, "disagree": 0, "too_close_to_tell": 3}}, "r²SCAN+rVV10 against rev-vdW-DF2": {"on_each_member's_sign": {"agree": 6, "disagree": 0}, "on_each_pair's_order": {"agree": 13, "disagree": 0, "too_close_to_tell": 2}, "mean_difference": -0.273, "mean_absolute_difference_as_percent_of_the_mean_size": 10.1, "mean_absolute_difference_in_changes_between_members_as_percent_of_their_mean_size": 12.1}, "optB88-vdW against rev-vdW-DF2": {"on_each_member's_sign": {"agree": 6, "disagree": 0}, "on_each_pair's_order": {"agree": 12, "disagree": 0, "too_close_to_tell": 3}, "mean_difference": -0.355, "mean_absolute_difference_as_percent_of_the_mean_size": 13.1, "mean_absolute_difference_in_changes_between_members_as_percent_of_their_mean_size": 4.6}, "BEEF-vdW against rev-vdW-DF2": {"on_each_member's_sign": {"agree": 6, "disagree": 0}, "on_each_pair's_order": {"agree": 12, "disagree": 0, "too_close_to_tell": 3}, "mean_difference": 0.592, "mean_absolute_difference_as_percent_of_the_mean_size": 21.8, "mean_absolute_difference_in_changes_between_members_as_percent_of_their_mean_size": 9.2}}}, {"quantity": "the change of work function, in eV", "methods_and_checks": ["Plane-wave PAW DFT in VASP 6.6.1, at 0 K with no vibrations. rev-vdW-DF2 relaxed the structures, and r²SCAN+rVV10, optB88-vdW and BEEF-vdW are single points on those. These calculations missed our marks against measured monolayers, as their changes of work function are off by 69 to 87%, mostly too negative, and their energies are unchecked. A second, harder search of 55 random layers found a packing over 0.1 eV lower for 3 of them, by up to 0.3 eV (16%). It moved their changes of work function, which depend strongly on the packing, by about 0.14 eV (12%) on average, and by up to 1.6 eV."], "members": [{"member": "R–COOH → RCOO* + H*", "rev-vdW-DF2": -1.15, "r²SCAN+rVV10": -1.14, "optB88-vdW": -1.14, "BEEF-vdW": -1.08}, {"member": "R–NH₂ → RNH₂*", "rev-vdW-DF2": -1.59, "r²SCAN+rVV10": -1.6, "optB88-vdW": -1.59, "BEEF-vdW": -1.57}, {"member": "R–OH → RO* + H*", "rev-vdW-DF2": -1.05, "r²SCAN+rVV10": -1.02, "optB88-vdW": -1.05, "BEEF-vdW": -0.97}, {"member": "R–PO(OH)₂ → RPO₃H* + H*", "note": "Protons moved as it relaxed. In each cell the molecules have given 2 to the face, where by the equation they give 1. The values are of the relaxed structure.", "rev-vdW-DF2": -1.1, "r²SCAN+rVV10": -1.04, "optB88-vdW": -1.09, "BEEF-vdW": -0.99}, {"member": "R–SH → RS* + H*", "rev-vdW-DF2": -0.76, "r²SCAN+rVV10": -0.72, "optB88-vdW": -0.75, "BEEF-vdW": -0.69}, {"member": "R–SO₃H → RSO₃* + H*", "rev-vdW-DF2": -1.12, "r²SCAN+rVV10": -1.09, "optB88-vdW": -1.12, "BEEF-vdW": -1.03}], "agreement": {"margin": 0.3, "all methods": {"on_each_member's_sign": {"agree": 6, "disagree": 0}, "on_each_pair's_order": {"agree": 7, "disagree": 0, "too_close_to_tell": 8}}, "r²SCAN+rVV10 against rev-vdW-DF2": {"on_each_member's_sign": {"agree": 6, "disagree": 0}, "on_each_pair's_order": {"agree": 8, "disagree": 0, "too_close_to_tell": 7}, "mean_difference": 0.0267, "mean_absolute_difference_as_percent_of_the_mean_size": 2.7, "mean_absolute_difference_in_changes_between_members_as_percent_of_their_mean_size": null}, "optB88-vdW against rev-vdW-DF2": {"on_each_member's_sign": {"agree": 6, "disagree": 0}, "on_each_pair's_order": {"agree": 8, "disagree": 0, "too_close_to_tell": 7}, "mean_difference": 0.005, "mean_absolute_difference_as_percent_of_the_mean_size": 0.4, "mean_absolute_difference_in_changes_between_members_as_percent_of_their_mean_size": null}, "BEEF-vdW against rev-vdW-DF2": {"on_each_member's_sign": {"agree": 6, "disagree": 0}, "on_each_pair's_order": {"agree": 7, "disagree": 0, "too_close_to_tell": 8}, "mean_difference": 0.0733, "mean_absolute_difference_as_percent_of_the_mean_size": 6.5, "mean_absolute_difference_in_changes_between_members_as_percent_of_their_mean_size": null}}}]}